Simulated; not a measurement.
{"formula": "Cs4CuP2Cl12", "space_group": "C2/m", "property": "band gap", "method": {"name": "HSE06, without phonons or spin–orbit coupling", "program": "dft", "known_error": "In our tests on 44 magnetic insulators of 3d metals, HSE06 missed the measured gap, mostly an edge of absorption, by 0.7 eV on average, and was usually too wide."}, "notes": ["Whether the gap is direct is judged in the zone of the magnetic cell, which is twice as large as the crystal's primitive cell and folds its bands.", "The remaining notes are on the crystal's structure and ground state.", "r²SCAN+rVV10 can choose the wrong magnetic order, or give one to a crystal that really has none."], "structure": {"cell": {"a": 12.654, "b": 7.167, "c": 12.687, "beta": 111.59}, "sites": [["Cs", "4i", 0.1279, 0, 0.3642], ["Cs", "4i", 0.3791, 0, 0.1175], ["Cu", "2a", 0, 0, 0], ["P", "4i", 0.235, 0, 0.7319], ["Cl", "4i", 0.1342, 0, 0.8552], ["Cl", "4i", 0.3606, 0, 0.6217], ["Cl", "8j", 0.115, 0.2255, 0.1121], ["Cl", "8j", 0.1339, 0.2216, 0.6321]], "relaxed_in": "r²SCAN+rVV10", "starting_structure": "a guess, made by putting other elements into another crystal's structure, and relaxing or resizing it with learned potentials"}, "values": {"band_gap_eV": 2.2, "gap_type": "indirect", "least_direct_gap_eV": 2.24, "sizes_of_the_largest_moments_within_atomic_spheres_μB": {"Cu": 0.62}}, "ground_state": {"method": "r²SCAN+rVV10", "program": "dft", "energy_above_hull_meV_per_atom": 0, "band_gap_eV": 0.93, "magnetic_order": "antiferromagnetic"}, "run_times": {"this_property": ["HSE06 single point with band energies (38 atoms, 6 k-points, bands at 8 k-points, spin-polarised): 2.7 min on 32 vCPUs (Intel Xeon)."]}}